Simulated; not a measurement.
{"subject": "Diffusion of H as an interstitial along the coincidence interface of NiAl(110) with Si-terminated 3C-SiC(111)", "series": ["Interstitials diffusing along the coincidence interface of NiAl(110) with Si-terminated 3C-SiC(111), in which the moving element changes", "Diffusion of H as an interstitial along interfaces of NiAl (CsCl type), in which the liner or cap changes"], "method": "Plane-wave PAW r²SCAN, at a cutoff of 510 eV, with no spin–orbit coupling, zero-point energy, tunnelling or entropy. The periodic cell has 232 sites and one defect, 8.1 Å from its images. Its size is fixed, as are the atoms at its second interface, 12.2 Å away through the NiAl and 10.3 Å on the other side. The perfect crystal's cell has 128 sites, and meshes that are about as dense. A learned potential proposed the defect's forms and the hops between them, some of several atoms at once, from 4.5 Å into the NiAl, where heights are negative, to 1.0 Å beyond the interface. The guest wasn't tried on the sites of the SiC or inside that, where it may lie lower. An optimiser of ours then relaxed on r²SCAN's forces the forms that might be lowest, and the forms and saddles of the lowest routes, aiming at 0.03 eV/Å, on 3 k-points and with a Gaussian smearing of 0.25 eV. Those runs had no spin. Hops in which atoms pass from site to site in a ring round the cell, or that take an antisite about half its width from the rest of the defect, were left out. Each relaxed hop was traced from end to end, in steps that move no atom by more than about 0.7 Å, so a short one may have no points but its ends and its top. No frequencies were calculated. Each energy is a single point on 22 k-points, with a search for lower electronic states, extrapolated from a smearing of 0.15 eV. There the program solves a few k-points and interpolates to the rest, and the search's trials take a coarser mesh. The other methods are such single points on r²SCAN's deciding structures, on 22 k-points, scaled to their own volume of NiAl: PBEsol (480 eV, lengths × 0.9993) and RPBE (480 eV, lengths × 1.0186). Lengths, charges and moments are r²SCAN's. A route is a chain of hops that carries H on without end, at least partly along the named direction, and its migration barrier is its highest point over that defect's lowest form. Each migration barrier counts from the lowest state in its own cell, so where the interface binds the mover it can have a higher one than the crystal and still carry more.", "known_errors": "In random cases without a gap, a second search, twice as hard and on another potential, changed the easiest direction's value by 0.03 eV on average (2% of the mean value), and by over 0.1 eV in 4 of 32, and the other direction's by 0.02 eV on average (1% of the mean value), and by over 0.1 eV in 3 of 32. In tests, mostly of metals' grain boundaries, a new search in a cell of about twice the area changed the easiest direction's value by 0.15 eV on average (8% of the mean value), and by over 0.1 eV in 7 of 12, and the other direction's by 0.13 eV on average (6% of the mean value), and by over 0.1 eV in 3 of 11. One ordered boundary or interface at 0 K isn't a real one, which is more disordered and has many routes.", "lab_check": "This sort missed its lab check, of activation energies along wires' interfaces. Differences between liners or caps were off by 0.39 eV, or 128% of their measured size. Real liners and caps are often amorphous, and ours are crystals.", "clean_interface": {"method": "r²SCAN", "surface_cells_of_wire_and_partner": [10, 14], "angle_between_their_shortest_lattice_vectors_deg": 10.9, "wire_strain_percent": 0, "partner_principal_strains_percent": [1.4, -0.6], "wire_thickness_A": 12.2, "partner_thickness_A": 10.4, "wire_atoms_in_a_full_layer": 20, "wire_atoms_added_at_the_interface": 0, "wires_outer_layers": [{"atoms": 20, "spacing_from_the_partners_first_layer_A": 2.3}], "pairs_across_the_interface": {"Al-C": {"shortest_A": 3.08}, "Al-Si": {"shortest_A": 2.46, "within_2.78_A": {"pairs_per_nm2": 5.2, "mean_A": 2.58}}, "Ni-C": {"shortest_A": 2.21, "within_2.4_A": {"pairs_per_nm2": 0.9, "mean_A": 2.21}}, "Ni-Si": {"shortest_A": 2.33, "within_2.82_A": {"pairs_per_nm2": 11.2, "mean_A": 2.45}}}, "work_of_separation_J_m2": 3.04, "work_of_adhesion_against_a_perfect_face_J_m2": 3.04, "work_of_parting_one_layer_within_the_wire_J_m2": 3.46, "found_by": "learned potentials' searches over translations and the number of the wire's formula units, with the lowest forms relaxed in r²SCAN. The orientation and termination were chosen, and the interface was kept sharp."}, "in_the_perfect_crystal": [{"defect": "H as an interstitial", "searched": {"PET-MAD": {"starts": 19, "forms": 1, "paths": 5}, "r²SCAN": {"forms": 1, "paths": 1}}, "forms": [{"form": "A", "H": {"neighbours_A": {"Ni": [1.57, 1.57]}, "next_atom_beyond_those_A": 2.06, "Voronoi_volume_A3": 6.7, "Bader_charge_e": -0.65}, "over_the_lowest_form_eV": {"r²SCAN": 0.0}}], "main_hops": [{"hop": 1, "between_forms": ["A", "A"], "atoms_that_move_A": [["H", 2.03]], "H_at_the_top": {"neighbours_A": {"Ni": [1.52, 2.02, 2.02], "Al": [1.74, 1.74]}, "next_atom_beyond_those_A": 2.59, "Voronoi_volume_A3": 6.8}, "top_over_its_two_ends_eV": {"r²SCAN": [0.55, 0.55]}, "top_over_the_lowest_form_eV": {"r²SCAN": 0.55}}], "lowest_route_in_any_direction": {"hops_in_a_repeat": 2, "repeat_A": 2.86, "highest_hop": 1, "migration_barrier_eV": {"r²SCAN": 0.55, "PBEsol": 0.56, "RPBE": 0.5}}}], "at_the_interface": [{"defect": "H as an interstitial", "searched": {"PET-MAD": {"starts": 224, "forms": 71, "paths": 677}, "r²SCAN": {"forms": 17, "paths": 15, "further_tops_looked_at": 12}}, "forms": [{"form": "A", "H": {"height_A": -0.19, "neighbours_A": {"Ni": [1.5]}, "next_atom_beyond_those_A": 2.0, "Voronoi_volume_A3": 8.9, "Bader_charge_e": -0.45}, "over_the_lowest_form_eV": {"r²SCAN": 0.0}}, {"form": "B", "H": {"height_A": -0.57, "neighbours_A": {"Ni": [1.6, 1.63]}, "next_atom_beyond_those_A": 2.07, "Voronoi_volume_A3": 8.3, "Bader_charge_e": -0.36}, "over_the_lowest_form_eV": {"r²SCAN": 0.02}}, {"form": "C", "H": {"height_A": -0.64, "neighbours_A": {"Ni": [1.59, 1.62]}, "next_atom_beyond_those_A": 2.13, "Voronoi_volume_A3": 8.2, "Bader_charge_e": -0.37}, "over_the_lowest_form_eV": {"r²SCAN": 0.05}}, {"form": "D", "H": {"height_A": -0.49, "neighbours_A": {"Ni": [1.6, 1.66], "Al": [1.96], "Si": [2.05]}, "next_atom_beyond_those_A": 2.53, "Voronoi_volume_A3": 8.4, "Bader_charge_e": -0.43}, "over_the_lowest_form_eV": {"r²SCAN": 0.08}}, {"form": "E", "H": {"height_A": -0.19, "neighbours_A": {"Ni": [1.54], "Al": [1.85], "Si": [1.94]}, "next_atom_beyond_those_A": 2.33, "Voronoi_volume_A3": 8.9, "Bader_charge_e": -0.47}, "over_the_lowest_form_eV": {"r²SCAN": 0.13}}, {"form": "F", "H": {"height_A": -0.51, "neighbours_A": {"Ni": [1.58, 1.6]}, "next_atom_beyond_those_A": 1.96, "Voronoi_volume_A3": 8.0, "Bader_charge_e": -0.41}, "over_the_lowest_form_eV": {"r²SCAN": 0.25}}, {"form": "G", "H": {"height_A": -0.57, "neighbours_A": {"Ni": [1.55, 1.61], "Al": [1.86]}, "next_atom_beyond_those_A": 2.37, "Voronoi_volume_A3": 7.8, "Bader_charge_e": -0.43}, "over_the_lowest_form_eV": {"r²SCAN": 0.27}}, {"form": "H", "H": {"height_A": -0.18, "neighbours_A": {"Si": [1.61], "Ni": [1.68], "Al": [1.99, 2.04]}, "next_atom_beyond_those_A": 2.59, "Voronoi_volume_A3": 9.3, "Bader_charge_e": -0.83}, "over_the_lowest_form_eV": {"r²SCAN": 0.27}}, {"form": "I", "H": {"height_A": -0.21, "neighbours_A": {"Ni": [1.53]}, "next_atom_beyond_those_A": 1.84, "Voronoi_volume_A3": 8.4, "Bader_charge_e": -0.55}, "over_the_lowest_form_eV": {"r²SCAN": 0.46}}, {"form": "J", "H": {"height_A": -0.45, "neighbours_A": {"Ni": [1.61, 1.67], "Al": [1.78], "Si": [2.03]}, "next_atom_beyond_those_A": 2.69, "Voronoi_volume_A3": 8.1, "Bader_charge_e": -0.58}, "over_the_lowest_form_eV": {"r²SCAN": 0.52}}, {"form": "K", "H": {"height_A": -0.43, "neighbours_A": {"Ni": [1.5]}, "next_atom_beyond_those_A": 1.82, "Voronoi_volume_A3": 8.1, "Bader_charge_e": -0.64}, "over_the_lowest_form_eV": {"r²SCAN": 0.6}}, {"form": "L", "H": {"height_A": -0.4, "neighbours_A": {"Ni": [1.65, 1.75], "Si": [1.73], "Al": [1.93]}, "next_atom_beyond_those_A": 2.62, "Voronoi_volume_A3": 8.7, "Bader_charge_e": -0.72}, "over_the_lowest_form_eV": {"r²SCAN": 0.6}}], "main_hops": [{"hop": 1, "between_forms": ["G", "E"], "atoms_that_move_A": [["H", 2.2]], "H_at_the_top": {"height_A": -0.28, "neighbours_A": {"Ni": [1.53]}, "next_atom_beyond_those_A": 1.84, "Voronoi_volume_A3": 8.6, "Bader_charge_e": -0.48}, "top_over_its_two_ends_eV": {"r²SCAN": [0.1, 0.24]}, "top_over_the_lowest_form_eV": {"r²SCAN": 0.38}}, {"hop": 2, "between_forms": ["F", "H"], "atoms_that_move_A": [["H", 1.68]], "H_at_the_top": {"height_A": -0.19, "neighbours_A": {"Ni": [1.54], "Al": [1.84], "Si": [1.85]}, "next_atom_beyond_those_A": 2.23, "Voronoi_volume_A3": 8.3, "Bader_charge_e": -0.64}, "top_over_its_two_ends_eV": {"r²SCAN": [0.34, 0.32]}, "top_over_the_lowest_form_eV": {"r²SCAN": 0.6}}, {"hop": 3, "between_forms": ["F", "D"], "atoms_that_move_A": [["H", 2.76]], "H_at_the_top": {"height_A": -0.22, "neighbours_A": {"Ni": [1.45]}, "next_atom_beyond_those_A": 1.88, "Voronoi_volume_A3": 8.3, "Bader_charge_e": -0.48}, "top_over_its_two_ends_eV": {"r²SCAN": [0.36, 0.53]}, "top_over_the_lowest_form_eV": {"r²SCAN": 0.61}}, {"hop": 4, "between_forms": ["J", "K"], "atoms_that_move_A": [["H", 1.27]], "H_at_the_top": {"height_A": -0.29, "neighbours_A": {"Ni": [1.51], "Al": [1.75]}, "next_atom_beyond_those_A": 2.04, "Voronoi_volume_A3": 8.3, "Bader_charge_e": -0.58}, "top_over_its_two_ends_eV": {"r²SCAN": [0.15, 0.07]}, "top_over_the_lowest_form_eV": {"r²SCAN": 0.67}}, {"hop": 5, "between_forms": ["G", "H"], "atoms_that_move_A": [["H", 1.8]], "H_at_the_top": {"height_A": -0.21, "neighbours_A": {"Ni": [1.54], "Al": [1.76], "Si": [1.83]}, "next_atom_beyond_those_A": 2.21, "Voronoi_volume_A3": 8.2, "Bader_charge_e": -0.65}, "top_over_its_two_ends_eV": {"r²SCAN": [0.4, 0.4]}, "top_over_the_lowest_form_eV": {"r²SCAN": 0.67}}, {"hop": 6, "between_forms": ["H", "K"], "atoms_that_move_A": [["H", 1.64]], "H_at_the_top": {"height_A": -0.24, "neighbours_A": {"Si": [1.73], "Ni": [1.79], "Al": [1.84, 1.94]}, "next_atom_beyond_those_A": 2.31, "Voronoi_volume_A3": 8.6, "Bader_charge_e": -0.85}, "top_over_its_two_ends_eV": {"r²SCAN": [0.44, 0.12]}, "top_over_the_lowest_form_eV": {"r²SCAN": 0.72}}, {"hop": 7, "between_forms": ["I", "L"], "atoms_that_move_A": [["H", 1.73]], "H_at_the_top": {"height_A": -0.23, "neighbours_A": {"Ni": [1.56], "Si": [1.64], "Al": [1.83]}, "next_atom_beyond_those_A": 2.48, "Voronoi_volume_A3": 9.2, "Bader_charge_e": -0.75}, "top_over_its_two_ends_eV": {"r²SCAN": [0.26, 0.13]}, "top_over_the_lowest_form_eV": {"r²SCAN": 0.73}}], "lowest_route_along_[001]": {"hops_in_a_repeat": 7, "repeat_A": {"[001]": 14.32, "[1-10]": 0.0}, "highest_hop": 5, "migration_barrier_eV": {"r²SCAN": 0.67, "PBEsol": 0.68, "RPBE": 0.59}}, "lowest_route_along_[1-10]": {"hops_in_a_repeat": 11, "repeat_A": {"[001]": 0.0, "[1-10]": 8.1}, "highest_hop": 7, "migration_barrier_eV": {"r²SCAN": 0.73, "PBEsol": 0.81, "RPBE": 0.64}}}], "result": {"in the perfect crystal": {"migration_barrier_eV": {"r²SCAN": 0.55, "PBEsol": 0.56, "RPBE": 0.5}}, "along [001]": {"migration_barrier_eV": {"r²SCAN": 0.67, "PBEsol": 0.68, "RPBE": 0.59}}, "along [1-10]": {"migration_barrier_eV": {"r²SCAN": 0.73, "PBEsol": 0.81, "RPBE": 0.64}}, "segregation_energy_eV_negative_if_bound": {"r²SCAN": -0.64, "PBEsol": -0.59, "RPBE": -0.57}, "easiest_top_over_the_lowest_state_in_the_perfect_crystal_eV": {"r²SCAN": 0.04, "PBEsol": 0.08, "RPBE": 0.02}, "easiest_direction_less_the_perfect_crystal_eV": {"r²SCAN": 0.12, "PBEsol": 0.12, "RPBE": 0.09}, "agreement": "The methods agree on the sign. In r²SCAN, PBEsol and RPBE the migration barrier is higher along the interface. They span 0.03 eV, or 25% of the largest.", "with_the_segregation_energy_counted": {"about": "That difference plus the segregation energy is the change in the activation energy of the flux that this defect carries, while it's dilute and in equilibrium with the perfect crystal. A strongly bound one soon fills its sites, and then gains less. Another defect may carry more.", "easiest_direction_less_the_perfect_crystal_eV": {"r²SCAN": -0.52, "PBEsol": -0.48, "RPBE": -0.48}, "agreement": "The methods agree on the sign. In r²SCAN, PBEsol and RPBE that flux has a lower activation energy along the interface. They span 0.04 eV, or 8% of the largest."}, "log10_rates": {"about": "The common logarithm of (kT/h) exp(−E/kT), per second, with that migration barrier as E. The prefactor is assumed, and entropies and correlation are left out, so it may be off by a few powers of ten. It's for a defect that is already there.", "at_100_C": {"easiest direction": {"r²SCAN": 3.8, "PBEsol": 3.7, "RPBE": 4.9, "spread": 1.2}, "perfect crystal": {"r²SCAN": 5.5, "PBEsol": 5.3, "RPBE": 6.1, "spread": 0.8}}, "at_400_C": {"easiest direction": {"r²SCAN": 8.1, "PBEsol": 8.1, "RPBE": 8.7, "spread": 0.6}, "perfect crystal": {"r²SCAN": 9.0, "PBEsol": 9.0, "RPBE": 9.4, "spread": 0.4}}}}, "structures": {"of": "H as an interstitial, at the interface, relaxed in r²SCAN", "cell_A": [[0.0, 8.0993, 0.0], [-14.3177, 0.0, 0.0], [-0.8607, 0.5559, 22.5271]], "interface_at_z_A": 11.26, "symbols": "Ni Al Ni Al Ni Al Ni Al Ni Al Ni Al Ni Al Ni Al Ni Al Ni Al Si Si Si Si Si Si Si Si Si Si Si Si Si Si C C C C C C C C C C C C C C Ni Al Ni Al Ni Al Ni Al Ni Al Ni Al Ni Al Ni Al Ni Al Ni Al Ni Al Ni Al Ni Al Ni Al Ni Al Ni Al Ni Al Ni Al Ni Al Ni Al Ni Al Ni Al Ni Al Ni Al Ni Al Ni Al Ni Al Ni Al Ni Al Ni Al Ni Al Ni Al Ni Al Ni Al Ni Al Ni Al Ni Al Ni Al Ni Al Ni Al Ni Al Ni Al Ni Al Ni Al Ni Al Ni Al Ni Al Ni Al Ni Al Ni Al Si Si Si Si Si Si Si Si Si Si Si Si Si Si C C C C C C C C C C C C C C Si Si Si Si Si Si Si Si Si Si Si Si Si Si C C C C C C C C C C C C C C Si Si Si Si Si Si Si Si Si Si Si Si Si Si C C C C C C C C C C C C C C H", "lowest_form_A": [[3.3, -7.8, 0.06], [3.6, -5.19, 22.38], [3.07, -3.89, 0.06], [4.56, -1.76, 0.01], [5.9, -7.74, 0.18], [6.37, -5.08, 22.5], [5.03, -3.13, 22.41], [7.32, -1.6, 0.0], [8.5, -7.68, 0.1], [9.15, -5.04, 22.47], [8.68, -3.48, 0.05], [9.3, -0.97, 22.52], [10.6, -7.08, 22.41], [12.08, -5.1, 22.45], [11.54, -3.57, 0.05], [12.23, -1.12, 22.46], [-0.55, -7.27, 22.4], [0.71, -5.25, 22.44], [0.19, -3.8, 0.05], [0.87, -1.23, 22.45], [12.34, -2.33, 19.96], [1.07, -2.9, 19.98], [4.13, -3.46, 20.0], [7.25, -4.01, 20.0], [10.3, -4.6, 19.94], [13.34, -5.19, 19.94], [2.07, -5.78, 19.99], [5.16, -6.37, 20.08], [8.26, -6.94, 20.05], [11.32, -7.52, 19.98], [0.05, 0.02, 19.97], [3.09, -0.55, 20.0], [6.19, -1.16, 19.96], [9.28, -1.75, 19.97], [-0.62, -3.47, 20.56], [2.45, -4.05, 20.63], [5.53, -4.59, 20.65], [8.61, -5.18, 20.53], [11.64, -5.78, 20.58], [0.36, -6.33, 20.63], [3.43, -6.91, 20.68], [6.54, -7.54, 20.73], [9.64, 0.0, 20.66], [12.68, -0.56, 20.57], [1.4, -1.14, 20.51], [4.49, -1.73, 20.64], [7.57, -2.28, 20.61], [10.65, -2.88, 20.56], [3.05, -5.78, 1.97], [4.48, -3.72, 1.99], [3.08, -1.71, 1.93], [4.47, -7.76, 2.09], [5.85, -5.72, 1.98], [7.27, -3.66, 1.99], [5.9, -1.65, 2.03], [7.28, -7.7, 2.11], [8.67, -5.65, 1.94], [10.14, -3.64, 1.99], [8.72, -1.6, 2.03], [10.14, -7.68, 1.94], [11.54, -5.68, 1.88], [13.03, -3.68, 1.96], [11.62, -1.64, 1.94], [13.04, -7.73, 1.84], [0.14, -5.74, 1.92], [1.62, -3.73, 1.98], [0.21, -1.68, 1.86], [1.63, -7.78, 1.91], [3.02, -3.71, 4.0], [4.43, -1.68, 4.05], [3.0, -7.72, 4.02], [4.46, -5.71, 4.04], [5.87, -3.68, 4.01], [7.3, -1.66, 4.06], [5.87, -7.74, 4.12], [7.31, -5.7, 4.05], [8.72, -3.66, 4.0], [10.18, -1.65, 3.99], [8.75, -7.75, 4.03], [10.16, -5.71, 3.99], [11.6, -3.67, 3.98], [13.07, -1.65, 3.94], [11.61, -7.75, 3.9], [13.0, -5.72, 3.95], [0.16, -3.7, 3.97], [1.59, -1.67, 3.98], [0.15, -7.72, 3.88], [1.58, -5.72, 3.98], [2.98, -1.65, 6.07], [4.42, -7.74, 6.07], [2.99, -5.72, 6.03], [4.44, -3.69, 6.06], [5.86, -1.65, 6.09], [7.34, -7.74, 6.08], [5.89, -5.74, 6.1], [7.31, -3.71, 6.06], [8.76, -1.67, 6.04], [10.21, -7.74, 5.98], [8.76, -5.74, 6.09], [10.16, -3.71, 6.0], [11.64, -1.69, 5.99], [13.04, -7.74, 5.93], [11.6, -5.7, 6.04], [13.04, -3.69, 5.96], [0.15, -1.68, 6.02], [1.54, -7.74, 5.99], [0.12, -5.7, 5.98], [1.58, -3.68, 6.01], [2.95, -7.68, 8.03], [4.41, -5.7, 8.08], [2.96, -3.68, 8.07], [4.4, -1.66, 8.1], [5.9, -7.76, 8.08], [7.35, -5.74, 8.14], [5.87, -3.71, 8.11], [7.35, -1.69, 8.06], [8.84, -7.79, 8.04], [10.23, -5.75, 8.13], [8.79, -3.72, 8.07], [10.23, -1.7, 8.02], [11.65, -7.82, 7.95], [12.98, -5.72, 8.06], [11.63, -3.67, 7.95], [13.09, -1.67, 8.06], [0.1, -7.68, 7.99], [1.51, -5.69, 8.01], [0.1, -3.7, 7.99], [1.54, -1.63, 8.09], [2.81, -5.69, 10.04], [4.38, -3.66, 10.06], [2.96, -1.5, 10.15], [4.4, -7.71, 10.06], [5.77, -5.78, 10.1], [7.34, -3.69, 10.05], [5.94, -1.54, 10.06], [7.39, -7.75, 10.05], [8.84, -5.83, 10.25], [10.24, -3.73, 10.01], [8.89, -1.7, 10.02], [10.27, -7.8, 10.03], [11.59, -5.8, 10.84], [13.0, -3.72, 10.01], [11.71, -1.76, 10.06], [13.02, -7.74, 10.02], [0.03, -5.65, 10.07], [1.51, -3.63, 10.02], [0.16, -1.59, 10.31], [1.51, -7.69, 10.01], [3.12, -0.66, 12.41], [6.15, -1.2, 12.42], [9.19, -1.76, 12.33], [12.26, -2.31, 12.34], [1.02, -2.86, 12.43], [4.1, -3.49, 12.5], [7.18, -4.08, 12.5], [10.22, -4.67, 12.48], [13.38, -5.24, 12.38], [2.12, -5.81, 12.32], [5.18, -6.36, 12.38], [8.24, -6.94, 12.43], [11.29, -7.56, 12.48], [0.05, -0.1, 12.42], [4.48, -1.75, 13.13], [7.52, -2.32, 13.09], [10.57, -2.9, 13.02], [13.64, -3.48, 13.02], [2.39, -4.07, 13.06], [5.48, -4.65, 13.12], [8.54, -5.22, 13.12], [11.64, -5.8, 13.05], [0.41, -6.42, 13.0], [3.47, -6.98, 13.02], [6.53, -7.54, 13.05], [9.58, -0.02, 13.05], [12.65, -0.6, 13.07], [1.42, -1.18, 13.12], [1.42, -1.17, 14.98], [4.48, -1.75, 14.99], [7.54, -2.32, 14.96], [10.59, -2.9, 14.93], [13.66, -3.48, 14.92], [2.41, -4.07, 14.95], [5.49, -4.65, 15.0], [8.55, -5.22, 15.0], [11.63, -5.8, 14.96], [0.39, -6.39, 14.92], [3.46, -6.96, 14.93], [6.52, -7.54, 14.96], [9.58, -0.02, 14.95], [12.65, -0.6, 14.95], [2.78, -2.33, 15.6], [5.84, -2.9, 15.6], [8.9, -3.47, 15.58], [11.97, -4.05, 15.55], [0.71, -4.64, 15.55], [3.78, -5.22, 15.59], [6.86, -5.8, 15.62], [9.93, -6.38, 15.58], [13.0, -6.95, 15.55], [1.76, -7.52, 15.57], [4.82, 0.0, 15.59], [7.89, -0.58, 15.58], [10.95, -1.17, 15.56], [-0.3, -1.75, 15.57], [-0.29, -1.74, 17.46], [2.77, -2.32, 17.48], [5.85, -2.9, 17.48], [8.91, -3.47, 17.47], [11.98, -4.04, 17.44], [0.72, -4.63, 17.45], [3.79, -5.21, 17.5], [6.86, -5.79, 17.52], [9.93, -6.37, 17.47], [13.0, -6.94, 17.44], [1.75, -7.52, 17.46], [4.82, 0.01, 17.48], [7.89, -0.57, 17.47], [10.96, -1.16, 17.46], [1.08, -2.9, 18.08], [4.15, -3.47, 18.11], [7.21, -4.04, 18.1], [10.28, -4.62, 18.05], [13.34, -5.2, 18.05], [2.08, -5.78, 18.1], [5.16, -6.36, 18.16], [8.23, -6.95, 18.13], [11.3, -7.52, 18.08], [0.04, 0.02, 18.07], [3.13, -0.57, 18.1], [6.19, -1.14, 18.09], [9.26, -1.72, 18.08], [12.33, -2.31, 18.06], [5.88, -2.64, 11.07]], "top_of_the_easiest_route_A": [[3.3, -7.8, 0.06], [3.6, -5.19, 22.38], [3.07, -3.89, 0.06], [4.56, -1.76, 0.01], [5.9, -7.74, 0.18], [6.37, -5.08, 22.5], [5.03, -3.13, 22.41], [7.32, -1.6, 0.0], [8.5, -7.68, 0.1], [9.15, -5.04, 22.47], [8.68, -3.48, 0.05], [9.3, -0.97, 22.52], [10.6, -7.08, 22.41], [12.08, -5.1, 22.45], [11.54, -3.57, 0.05], [12.23, -1.12, 22.46], [-0.55, -7.27, 22.4], [0.71, -5.25, 22.44], [0.19, -3.8, 0.05], [0.87, -1.23, 22.45], [12.34, -2.33, 19.96], [1.07, -2.9, 19.98], [4.13, -3.46, 20.0], [7.25, -4.01, 20.0], [10.3, -4.6, 19.94], [13.34, -5.19, 19.94], [2.07, -5.78, 19.99], [5.16, -6.37, 20.08], [8.26, -6.94, 20.05], [11.32, -7.52, 19.98], [0.05, 0.02, 19.97], [3.09, -0.55, 20.0], [6.19, -1.16, 19.96], [9.28, -1.75, 19.97], [-0.62, -3.47, 20.56], [2.45, -4.05, 20.63], [5.53, -4.59, 20.65], [8.61, -5.18, 20.53], [11.64, -5.78, 20.58], [0.36, -6.33, 20.63], [3.43, -6.91, 20.68], [6.54, -7.54, 20.73], [9.64, 0.0, 20.66], [12.68, -0.56, 20.57], [1.4, -1.14, 20.51], [4.49, -1.73, 20.64], [7.57, -2.28, 20.61], [10.65, -2.88, 20.56], [3.04, -5.76, 1.97], [4.47, -3.7, 1.99], [3.07, -1.7, 1.93], [4.47, -7.74, 2.09], [5.84, -5.71, 1.97], [7.26, -3.65, 1.99], [5.89, -1.63, 2.03], [7.27, -7.69, 2.1], [8.67, -5.64, 1.94], [10.13, -3.63, 1.99], [8.71, -1.59, 2.02], [10.13, -7.67, 1.94], [11.53, -5.67, 1.88], [13.03, -3.67, 1.96], [11.62, -1.63, 1.93], [13.03, -7.72, 1.84], [0.13, -5.72, 1.93], [1.61, -3.72, 1.98], [0.21, -1.67, 1.86], [1.62, -7.76, 1.91], [3.01, -3.68, 4.0], [4.42, -1.65, 4.04], [2.99, -7.69, 4.01], [4.44, -5.68, 4.04], [5.86, -3.65, 4.01], [7.28, -1.64, 4.06], [5.86, -7.71, 4.1], [7.3, -5.67, 4.04], [8.71, -3.63, 3.99], [10.17, -1.62, 3.98], [8.73, -7.72, 4.01], [10.14, -5.68, 3.98], [11.59, -3.64, 3.98], [13.06, -1.62, 3.94], [11.6, -7.72, 3.89], [12.99, -5.69, 3.95], [0.15, -3.67, 3.96], [1.58, -1.64, 3.97], [0.14, -7.69, 3.88], [1.56, -5.69, 3.98], [2.98, -1.6, 6.06], [4.41, -7.69, 6.05], [2.98, -5.67, 6.03], [4.42, -3.64, 6.06], [5.85, -1.61, 6.08], [7.32, -7.7, 6.06], [5.87, -5.69, 6.09], [7.29, -3.66, 6.06], [8.73, -1.63, 6.03], [10.18, -7.7, 5.96], [8.74, -5.69, 6.08], [10.14, -3.66, 5.99], [11.6, -1.64, 5.98], [13.02, -7.69, 5.92], [11.57, -5.65, 6.03], [13.03, -3.65, 5.96], [0.13, -1.63, 6.0], [1.53, -7.69, 5.99], [0.11, -5.66, 5.99], [1.56, -3.63, 6.01], [2.97, -7.62, 8.0], [4.41, -5.64, 8.09], [2.94, -3.62, 8.09], [4.39, -1.6, 8.1], [5.88, -7.69, 8.04], [7.33, -5.68, 8.14], [5.85, -3.64, 8.11], [7.32, -1.64, 8.06], [8.79, -7.74, 8.03], [10.19, -5.7, 8.14], [8.76, -3.66, 8.07], [10.2, -1.65, 8.01], [11.59, -7.76, 7.92], [12.95, -5.65, 8.02], [11.59, -3.62, 7.94], [13.03, -1.61, 8.01], [0.06, -7.62, 8.0], [1.5, -5.61, 8.0], [0.08, -3.65, 8.02], [1.52, -1.58, 8.06], [2.83, -5.61, 10.04], [4.39, -3.57, 10.07], [2.94, -1.42, 10.15], [4.41, -7.67, 10.05], [5.78, -5.74, 10.12], [7.3, -3.62, 10.06], [5.92, -1.53, 10.05], [7.34, -7.72, 10.05], [8.77, -5.78, 10.28], [10.2, -3.69, 10.02], [8.86, -1.66, 10.02], [10.2, -7.74, 10.02], [11.53, -5.74, 10.85], [12.95, -3.66, 10.0], [11.68, -1.69, 10.06], [12.91, -7.62, 9.96], [-0.03, -5.59, 10.04], [1.48, -3.56, 10.04], [0.04, -1.45, 10.13], [1.54, -7.54, 9.9], [3.14, -0.68, 12.43], [6.16, -1.22, 12.37], [9.2, -1.76, 12.33], [12.27, -2.32, 12.34], [1.07, -2.92, 12.46], [4.14, -3.5, 12.51], [7.18, -4.09, 12.49], [10.23, -4.66, 12.49], [13.39, -5.25, 12.35], [2.15, -5.82, 12.32], [5.2, -6.38, 12.39], [8.25, -6.94, 12.43], [11.3, -7.56, 12.46], [0.07, -0.11, 12.52], [4.5, -1.77, 13.13], [7.54, -2.33, 13.08], [10.59, -2.9, 13.03], [13.66, -3.49, 13.02], [2.43, -4.1, 13.09], [5.5, -4.66, 13.13], [8.55, -5.23, 13.12], [11.66, -5.8, 13.04], [0.43, -6.42, 13.0], [3.49, -6.99, 13.03], [6.54, -7.56, 13.04], [9.6, -0.03, 13.04], [12.66, -0.61, 13.06], [1.44, -1.21, 13.15], [1.43, -1.19, 15.0], [4.49, -1.76, 14.99], [7.55, -2.33, 14.96], [10.6, -2.91, 14.93], [13.67, -3.49, 14.92], [2.44, -4.08, 14.97], [5.5, -4.66, 15.0], [8.56, -5.23, 15.0], [11.64, -5.8, 14.95], [0.4, -6.4, 14.93], [3.47, -6.97, 14.94], [6.53, -7.55, 14.95], [9.59, -0.02, 14.94], [12.66, -0.61, 14.96], [2.8, -2.34, 15.61], [5.86, -2.91, 15.61], [8.91, -3.48, 15.58], [11.98, -4.06, 15.54], [0.72, -4.65, 15.55], [3.8, -5.24, 15.61], [6.87, -5.81, 15.62], [9.94, -6.38, 15.57], [13.01, -6.96, 15.55], [1.77, -7.54, 15.58], [4.84, -0.01, 15.6], [7.9, -0.59, 15.58], [10.96, -1.17, 15.56], [-0.29, -1.76, 15.57], [-0.29, -1.75, 17.46], [2.78, -2.33, 17.49], [5.86, -2.9, 17.48], [8.92, -3.47, 17.47], [11.98, -4.05, 17.44], [0.73, -4.64, 17.45], [3.8, -5.22, 17.5], [6.87, -5.8, 17.52], [9.94, -6.38, 17.47], [13.0, -6.95, 17.44], [1.76, -7.52, 17.47], [4.83, 0.0, 17.49], [7.9, -0.58, 17.47], [10.96, -1.16, 17.46], [1.08, -2.9, 18.08], [4.16, -3.48, 18.11], [7.22, -4.04, 18.1], [10.29, -4.62, 18.05], [13.34, -5.2, 18.05], [2.09, -5.78, 18.1], [5.17, -6.37, 18.17], [8.24, -6.96, 18.13], [11.3, -7.52, 18.08], [0.05, 0.01, 18.07], [3.13, -0.57, 18.1], [6.2, -1.15, 18.09], [9.26, -1.72, 18.08], [12.33, -2.31, 18.06], [1.02, -0.68, 11.05]]}, "run_times": ["search for forms and paths on the learned potential PET-MAD (233 atoms): 13,791 s on 16 vCPUs (AMD EPYC).", "r²SCAN relaxations of forms, paths and saddles in the DFT code, 41 runs (129 to 233 atoms): 117 to 3,674 s each on 8 vCPUs (AMD EPYC, Intel Xeon).", "search for forms and paths on the learned potential PET-MAD, 8 runs (129 to 233 atoms): 2 to 838 s each on 8 vCPUs (AMD EPYC, Intel Xeon).", "r²SCAN single point, with a search for lower electronic states, in the DFT code, 20 runs (129 to 233 atoms): 50 to 74 s each on one H100.", "PBEsol stresses of the perfect crystal, for its lattice, in the DFT code (2 atoms): 5 s on 16 vCPUs (AMD EPYC).", "PBEsol single point, with a search for lower electronic states, in the DFT code, 5 runs (233 atoms): 24 to 30 s each on one H100.", "RPBE stresses of the perfect crystal, for its lattice, in the DFT code (2 atoms): 7 s on 16 vCPUs (AMD EPYC).", "RPBE single point, with a search for lower electronic states, in the DFT code, 5 runs (233 atoms): 26 s each on one H100.", "r²SCAN single point, with a search for lower electronic states, in the DFT code, 2 runs (129 to 232 atoms): 327 to 595 s each on 16 vCPUs (AMD EPYC, Intel Xeon).", "PBEsol single point, with a search for lower electronic states, in the DFT code, 3 runs (129 to 232 atoms): 96 to 414 s each on 16 vCPUs (AMD EPYC, Intel Xeon).", "RPBE single point, with a search for lower electronic states, in the DFT code, 3 runs (129 to 232 atoms): 78 to 331 s each on 16 vCPUs (AMD EPYC, Intel Xeon).", "r²SCAN single point, with a search for lower electronic states, in the DFT code (128 atoms): 31 s on one H200.", "PBEsol single point, with a search for lower electronic states, in the DFT code (128 atoms): 17 s on one H200.", "RPBE single point, with a search for lower electronic states, in the DFT code (128 atoms): 22 s on one H200."]}